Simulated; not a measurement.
{"formula": "Sc3As2Te", "space_group": "P6_3/mmc", "property": "Bader charges", "method": {"name": "r²SCAN, with Bader's analysis of the density", "program": "our DFT code", "known_error": "In our tests on over 100 crystals, our DFT code's and VASP's mean charges of an element differed by 0.01 e in the median, and by about 0.3 e at most, in perchlorates, where our DFT code's match a calculation with all the electrons."}, "notes": ["A Bader charge is not an oxidation state: in a salt it's usually smaller, and in an alloy it also counts how the atoms share the space.", "Our own script averages the atoms' charges, and gives any maximum of the density on a bond between two like atoms of a non-metal or metalloid to those atoms.", "Electrons between the atoms, as in an electride, count as an atom's unless the density has a maximum there.", "The values leave out spin–orbit coupling."], "values": {"mean_charges_e": {"Sc": 1.63, "As": -1.8, "Te": -1.3}, "mean_basin_volumes_Å3": {"Sc": 11.5, "As": 30.7, "Te": 36.5}}, "structure": {"cell": {"a": 3.955, "c": 19.525}, "sites": [["Sc", "2a", 0, 0, 0], ["Sc", "4f", "1/3", "2/3", 0.1514], ["As", "4f", "1/3", "2/3", 0.5795], ["Te", "2b", 0, 0, 0.25]], "relaxed_in": "r²SCAN", "starting_structure": "a guess, made by putting other elements into another crystal's structure, and relaxing or resizing it with learned potentials"}, "ground_state": {"method": "r²SCAN", "program": "our DFT code", "energy_above_hull_meV_per_atom": 0, "magnetic_order": "none"}, "run_times": {"this_property": ["Our DFT code, r²SCAN single point with Bader charges (12 atoms, 507 k-points): 19 s on 4 vCPUs (AMD EPYC)."]}}